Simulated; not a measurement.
{"material": "P-3m1 HfS₂(0001) on F-43m CdTe(110)", "family": "junctions of semiconductors and insulators", "design": {"substrate": "CdTe", "film": "HfS2", "fit": 1}, "method": "One abrupt interface between two stoichiometric slabs in vacuum, at 0 K, with the film strained to the substrate. Indices are on the axes of each space group's standard setting. Each crystal was relaxed beforehand in r²SCAN+rVV10 in VASP. The learned potential PET-MAD ranked its faces and endings, and with D3 chose the arrangement, and but for magnetic metals and some other magnets set the film's thinning and inner displacements and each slab's far face, which DFT holds as they are. r²SCAN+rVV10 in our DFT code (PAW, 480 eV, dipole correction) relaxed up to 6 Å on each side of the interface, and the same atoms of each slab alone, for up to three pairs of endings. The values are those of the pair with the highest work of separation less the cost of its two cuts, which is the potential's less what the bare slabs gain in DFT. Band edges are those of the unstrained bulk crystals in HSE06, plus any spin–orbit shift from r²SCAN in VASP, lined up by the atoms' potentials in each slab's middle, and followed to the interface along any field there.", "check_against_measurements": {"summary": "The valence offsets were compared with published measurements on 103 pairs, whatever face was measured, and the conduction offsets on 40, many of them derived from measured gaps. They were 0.91 and 0.93 eV off (root mean square). Half of the valence offsets were within 0.38 eV, but 19 missed by over 1 eV, and the worst by 3.9 eV. Sorted afterwards, those with a face that is said to be made neutral by a partly filled plane, or with a warning of a field, did no better than predicting no change, and those with a gap of over 6 eV were about 1.2 eV off. The work and the dipole are unchecked. About a fifth of the library was added after this comparison: most of its magnets, ordered alloys and semimetals, every crystal of over 24 atoms, and those with Pr, Nd or a noble gas.", "properties": {"valence offset": {"bar": "missed, with a mean error in a change of 0.92 eV, against a bar of 0.35 and 1.76 for predicting no change", "least_change_taken_as_resolved": "0.95 eV"}, "conduction offset": {"bar": "missed, with a mean error in a change of 0.70 eV, against a bar of 0.35 and 1.42 for predicting no change", "least_change_taken_as_resolved": "0.95 eV"}}}, "known_limit": "Our DFT code often warns that a k-mesh, which is shifted off Γ, lacks the crystal's symmetry. For 107 bulk crystals with that warning, the HSE06 gaps were within 0.1 eV of VASP's. Its effect on the slabs is untested.", "warnings": ["Nothing tests whether the two crystals would react, or whether this interface could be grown. Other faces, endings or oxygen contents can give very different values."], "substrate": {"formula": "CdTe", "space_group": "F-43m", "lattice_lengths_A": [6.527, 6.527, 6.527], "face": "(110)", "cells_in_the_ending": 1, "outer_planes_before_relaxing": "CdTe, CdTe at 2.3 Å", "hse06_gap_eV": 1.29, "r2scan_rvv10_gap_without_spin_orbit_coupling_eV": 1.17, "spin_orbit_coupling_included": true, "bare_ionisation_energy_eV": 5.45, "bare_electron_affinity_eV": 4.16}, "film": {"formula": "HfS2", "space_group": "P-3m1", "lattice_lengths_A": [3.63, 3.63, 5.885], "face": "(0001)", "cells_in_the_ending": 1, "outer_planes_before_relaxing": "S, Hf at 1.4 Å, S at 2.9 Å", "note": "The lattice lengths are the unstrained crystal's, and the bare levels the strained film's.", "hse06_gap_eV": 1.85, "r2scan_rvv10_gap_without_spin_orbit_coupling_eV": 1.33, "spin_orbit_coupling_included": true, "bare_ionisation_energy_eV": 6.81, "bare_electron_affinity_eV": 4.96}, "fit": "8 cells of HfS₂(0001) on 3 of CdTe(110), with [1-100] along [001], in 90.4 Å² and 156 atoms; the film is strained by +3.8% and −4.6% in the plane and +0.8% along its normal", "values": {"valence_offset_eV": -1.25, "conduction_offset_eV": -0.7, "work_of_separation_J_per_m2": 0.19, "shortest_distance_across_A": 3.55, "interface_dipole_eV": 0.1, "alignment": "staggered (type II), with the lower conduction edge in HfS₂ and the higher valence edge in CdTe"}, "standard_errors": {}, "definitions": {"valence_offset_eV": "The film's valence edge less the substrate's.", "conduction_offset_eV": "The film's conduction edge less the substrate's.", "work_of_separation_J_per_m2": "The energy to part the interface into two relaxed slabs, with the film still strained.", "shortest_distance_across_A": "The shortest distance between an atom of the substrate and one of the film.", "interface_dipole_eV": "How far joining raises the film's levels against the substrate's, from where a common vacuum level puts them."}, "search": ["the learned potential PET-MAD, with D3's dispersion, relaxed 32 placings, and has a work of separation of 0.23 J/m² for this one", "CdTe ends, before relaxing and in one cell of its face, in CdTe, CdTe at 2.3 Å", "HfS₂ ends, before relaxing and in one cell of its face, in S, Hf at 1.4 Å, S at 2.9 Å"], "other_endings": [], "bonding": "shortest distance across 3.55 Å (S–Te, the film's atom first); contacts within 1.17 times their covalent radii and 0.7 Å of both atoms' shortest: none", "structure": {"cell_A": [[0.0, 6.527, 0.0], [-13.846, 0.0, 0.0], [0.0, 0.0, 60.48]], "symbols": "Cd Te Cd Te Cd Te Cd Te Cd Te Cd Te Cd Te Cd Te Cd Te Cd Te Cd Te Cd Te Cd Te Cd Te Cd Te Cd Te Cd Te Cd Te Cd Te Cd Te Cd Te Cd Te Cd Te Cd Te Cd Te Cd Te Cd Te Cd Te Cd Te Cd Te S Hf S S Hf S S Hf S S Hf S S Hf S S Hf S S Hf S S Hf S S Hf S S Hf S S Hf S S Hf S S Hf S S Hf S S Hf S S Hf S S Hf S S Hf S S Hf S S Hf S S Hf S S Hf S S Hf S S Hf S S Hf S S Hf S S Hf S S Hf S S Hf S S Hf S S Hf S S Hf S", "substrate_atoms": 60, "positions_from_the_learned_potential_A": [[-6.93, 3.73, 8.63], [-9.23, 5.04, 7.82], [-9.23, 6.46, 10.24], [-6.93, 1.58, 10.37], [-6.92, 3.26, 12.63], [-9.23, 4.9, 12.63], [-9.23, 6.53, 14.94], [-6.92, 1.63, 14.94], [-6.92, 3.26, 17.25], [-9.23, 4.9, 17.25], [-9.23, 0.0, 19.55], [-6.92, 1.63, 19.55], [-6.92, 3.26, 21.86], [-9.23, 4.9, 21.86], [-9.23, 0.0, 24.17], [-6.92, 1.63, 24.17], [-6.9, 3.21, 26.55], [-9.23, 4.84, 26.43], [-9.25, 0.41, 28.25], [-6.95, 1.77, 28.93], [-2.31, 3.73, 8.63], [-4.62, 5.04, 7.82], [-4.62, 6.46, 10.24], [-2.31, 1.58, 10.37], [-2.31, 3.26, 12.63], [-4.62, 4.9, 12.63], [-4.62, 6.53, 14.94], [-2.31, 1.63, 14.94], [-2.31, 3.26, 17.25], [-4.62, 4.9, 17.25], [-4.62, 0.0, 19.55], [-2.31, 1.63, 19.55], [-2.31, 3.26, 21.86], [-4.62, 4.9, 21.86], [-4.62, 0.0, 24.17], [-2.31, 1.63, 24.17], [-2.34, 3.2, 26.55], [-4.62, 4.88, 26.46], [-4.62, 0.41, 28.35], [-2.29, 1.77, 28.93], [-11.54, 3.73, 8.63], [-0.0, 5.04, 7.82], [-0.0, 6.46, 10.24], [-11.54, 1.58, 10.37], [-11.54, 3.26, 12.63], [0.0, 4.9, 12.63], [-13.85, 6.53, 14.94], [-11.54, 1.63, 14.94], [-11.54, 3.26, 17.25], [-13.85, 4.9, 17.25], [0.0, 0.0, 19.55], [-11.54, 1.63, 19.55], [-11.54, 3.26, 21.86], [0.0, 4.9, 21.86], [0.0, 0.0, 24.17], [-11.54, 1.63, 24.17], [-11.54, 3.2, 26.56], [-0.01, 4.84, 26.43], [-13.84, 0.41, 28.25], [-11.55, 1.77, 28.94], [-11.58, 4.25, 52.66], [-9.85, 5.38, 51.22], [-9.85, 3.24, 49.78], [-11.58, 4.36, 46.76], [-9.85, 5.48, 45.31], [-9.85, 3.34, 43.87], [-11.58, 4.36, 40.83], [-9.85, 5.48, 39.38], [-9.85, 3.34, 37.94], [-11.57, 4.47, 34.95], [-9.85, 5.6, 33.52], [-9.85, 3.47, 32.05], [-1.2, 4.25, 52.66], [-13.32, 5.38, 51.22], [-13.31, 3.24, 49.78], [-1.2, 4.36, 46.76], [-13.31, 5.48, 45.31], [-13.31, 3.34, 43.87], [-1.2, 4.36, 40.83], [-13.31, 5.48, 39.38], [-13.31, 3.34, 37.94], [-1.2, 4.48, 34.94], [-13.31, 5.6, 33.52], [-13.3, 3.47, 32.05], [-13.31, 0.99, 52.66], [-11.58, 2.12, 51.22], [-11.58, 6.5, 49.78], [-13.31, 1.1, 46.76], [-11.58, 2.22, 45.31], [-11.58, 0.08, 43.87], [-13.31, 1.1, 40.83], [-11.58, 2.22, 39.38], [-11.58, 0.08, 37.94], [-13.31, 1.22, 34.94], [-11.57, 2.34, 33.51], [-11.58, 0.19, 32.08], [-4.66, 4.25, 52.66], [-2.93, 5.38, 51.22], [-2.93, 3.24, 49.78], [-4.66, 4.36, 46.76], [-2.93, 5.48, 45.31], [-2.93, 3.34, 43.87], [-4.66, 4.36, 40.83], [-2.93, 5.48, 39.38], [-2.93, 3.34, 37.94], [-4.65, 4.5, 34.92], [-2.92, 5.62, 33.48], [-2.92, 3.48, 32.05], [-2.93, 0.99, 52.66], [-1.2, 2.12, 51.22], [-1.2, 6.5, 49.78], [-2.93, 1.1, 46.76], [-1.2, 2.22, 45.31], [-1.2, 0.08, 43.87], [-2.93, 1.1, 40.83], [-1.2, 2.22, 39.38], [-1.2, 0.08, 37.94], [-2.93, 1.22, 34.92], [-1.19, 2.35, 33.5], [-1.17, 0.2, 32.05], [-8.12, 4.25, 52.66], [-6.39, 5.38, 51.22], [-6.39, 3.24, 49.78], [-8.12, 4.36, 46.76], [-6.39, 5.48, 45.31], [-6.39, 3.34, 43.87], [-8.12, 4.36, 40.83], [-6.39, 5.48, 39.38], [-6.39, 3.34, 37.94], [-8.1, 4.48, 34.94], [-6.39, 5.61, 33.48], [-6.39, 3.48, 32.05], [-6.39, 0.99, 52.66], [-4.66, 2.12, 51.22], [-4.66, 6.5, 49.78], [-6.39, 1.1, 46.76], [-4.66, 2.22, 45.31], [-4.66, 0.08, 43.87], [-6.39, 1.1, 40.83], [-4.66, 2.22, 39.38], [-4.66, 0.08, 37.94], [-6.38, 1.22, 34.92], [-4.65, 2.37, 33.49], [-4.65, 0.21, 32.01], [-9.85, 0.99, 52.66], [-8.12, 2.12, 51.22], [-8.12, 6.5, 49.78], [-9.85, 1.1, 46.76], [-8.12, 2.22, 45.31], [-8.12, 0.08, 43.87], [-9.85, 1.1, 40.83], [-8.12, 2.22, 39.38], [-8.12, 0.08, 37.94], [-9.84, 1.22, 34.94], [-8.12, 2.35, 33.5], [-8.13, 0.21, 32.05]], "relaxed_positions_A": [[-6.93, 3.73, 8.63], [-9.23, 5.04, 7.82], [-9.23, 6.46, 10.24], [-6.93, 1.58, 10.37], [-6.92, 3.26, 12.63], [-9.23, 4.9, 12.63], [-9.23, 6.53, 14.94], [-6.92, 1.63, 14.94], [-6.92, 3.26, 17.25], [-9.23, 4.9, 17.25], [-9.23, 0.0, 19.55], [-6.92, 1.63, 19.55], [-6.92, 3.26, 21.86], [-9.23, 4.9, 21.86], [-9.23, 0.0, 24.17], [-6.92, 1.63, 24.17], [-6.92, 3.21, 26.53], [-9.23, 4.85, 26.44], [-9.25, 0.43, 28.22], [-6.94, 1.78, 28.92], [-2.31, 3.73, 8.63], [-4.62, 5.04, 7.82], [-4.62, 6.46, 10.24], [-2.31, 1.58, 10.37], [-2.31, 3.26, 12.63], [-4.62, 4.9, 12.63], [-4.62, 6.53, 14.94], [-2.31, 1.63, 14.94], [-2.31, 3.26, 17.25], [-4.62, 4.9, 17.25], [-4.62, 0.0, 19.55], [-2.31, 1.63, 19.55], [-2.31, 3.26, 21.86], [-4.62, 4.9, 21.86], [-4.62, 0.0, 24.17], [-2.31, 1.63, 24.17], [-2.32, 3.21, 26.53], [-4.62, 4.86, 26.45], [-4.62, 0.45, 28.24], [-2.3, 1.78, 28.92], [-11.54, 3.73, 8.63], [-0.0, 5.04, 7.82], [-0.0, 6.46, 10.24], [-11.54, 1.58, 10.37], [-11.54, 3.26, 12.63], [0.0, 4.9, 12.63], [-13.85, 6.53, 14.94], [-11.54, 1.63, 14.94], [-11.54, 3.26, 17.25], [-13.85, 4.9, 17.25], [0.0, 0.0, 19.55], [-11.54, 1.63, 19.55], [-11.54, 3.26, 21.86], [0.0, 4.9, 21.86], [0.0, 0.0, 24.17], [-11.54, 1.63, 24.17], [-11.54, 3.21, 26.53], [-0.0, 4.85, 26.44], [-13.84, 0.43, 28.22], [-11.54, 1.8, 28.94], [-11.58, 4.25, 52.68], [-9.85, 5.38, 51.24], [-9.85, 3.24, 49.8], [-11.58, 4.36, 46.78], [-9.85, 5.48, 45.34], [-9.85, 3.34, 43.89], [-11.58, 4.36, 40.85], [-9.85, 5.48, 39.41], [-9.85, 3.34, 37.96], [-11.58, 4.47, 34.98], [-9.85, 5.6, 33.53], [-9.84, 3.47, 32.07], [-1.19, 4.25, 52.68], [-13.31, 5.38, 51.24], [-13.31, 3.24, 49.8], [-1.19, 4.36, 46.78], [-13.31, 5.48, 45.34], [-13.31, 3.34, 43.89], [-1.19, 4.36, 40.85], [-13.31, 5.48, 39.41], [-13.31, 3.34, 37.96], [-1.2, 4.48, 34.97], [-13.31, 5.6, 33.54], [-13.31, 3.47, 32.07], [-13.31, 0.98, 52.68], [-11.58, 2.12, 51.24], [-11.58, 6.5, 49.8], [-13.31, 1.1, 46.78], [-11.58, 2.22, 45.34], [-11.58, 0.08, 43.89], [-13.31, 1.1, 40.85], [-11.58, 2.22, 39.41], [-11.58, 0.08, 37.96], [-13.31, 1.22, 34.97], [-11.58, 2.34, 33.53], [-11.58, 0.19, 32.1], [-4.65, 4.25, 52.68], [-2.93, 5.38, 51.24], [-2.93, 3.24, 49.8], [-4.65, 4.36, 46.78], [-2.92, 5.48, 45.34], [-2.92, 3.34, 43.89], [-4.65, 4.36, 40.85], [-2.92, 5.48, 39.41], [-2.92, 3.34, 37.96], [-4.65, 4.5, 34.97], [-2.92, 5.61, 33.51], [-2.92, 3.47, 32.08], [-2.92, 0.98, 52.68], [-1.2, 2.12, 51.24], [-1.2, 6.5, 49.8], [-2.92, 1.1, 46.78], [-1.19, 2.22, 45.34], [-1.19, 0.08, 43.89], [-2.92, 1.1, 40.85], [-1.19, 2.22, 39.41], [-1.19, 0.08, 37.96], [-2.93, 1.22, 34.96], [-1.19, 2.35, 33.53], [-1.18, 0.2, 32.08], [-8.12, 4.25, 52.68], [-6.39, 5.38, 51.24], [-6.39, 3.24, 49.8], [-8.12, 4.36, 46.78], [-6.38, 5.48, 45.34], [-6.38, 3.34, 43.89], [-8.12, 4.36, 40.85], [-6.38, 5.48, 39.41], [-6.38, 3.34, 37.96], [-8.11, 4.49, 34.97], [-6.38, 5.61, 33.51], [-6.38, 3.48, 32.08], [-6.38, 0.98, 52.68], [-4.66, 2.12, 51.24], [-4.66, 6.5, 49.8], [-6.38, 1.1, 46.78], [-4.65, 2.22, 45.34], [-4.65, 0.08, 43.89], [-6.38, 1.1, 40.85], [-4.65, 2.22, 39.41], [-4.65, 0.08, 37.96], [-6.38, 1.22, 34.96], [-4.65, 2.37, 33.52], [-4.65, 0.21, 32.05], [-9.85, 0.98, 52.68], [-8.12, 2.12, 51.24], [-8.12, 6.5, 49.8], [-9.85, 1.1, 46.78], [-8.12, 2.22, 45.34], [-8.12, 0.08, 43.89], [-9.85, 1.1, 40.85], [-8.12, 2.22, 39.41], [-8.12, 0.08, 37.96], [-9.84, 1.22, 34.97], [-8.11, 2.35, 33.53], [-8.12, 0.2, 32.08]], "largest_force_eV_per_A": 0.026}, "run_times": ["structure search with the learned potential PET-MAD and D3 (156 atoms): 143 s on 16 vCPUs (Intel Xeon).", "r²SCAN+rVV10 potentials and edges of a bulk crystal in our DFT code, 2 runs (2 to 3 atoms): 4 to 5 s each on 16 vCPUs (AMD EPYC).", "HSE06 band edges of a bulk crystal in our DFT code, 2 runs (2 to 3 atoms): 8 to 9 s each on 16 vCPUs (AMD EPYC).", "r²SCAN+rVV10 relaxation of a slab in our DFT code, 3 runs (60 to 156 atoms): 41 to 846 s each on 16 vCPUs (AMD EPYC, Intel Xeon).", "r²SCAN+rVV10 single point of a slab in our DFT code, 3 runs (60 to 156 atoms): 76 to 476 s each on 16 vCPUs (AMD EPYC, Intel Xeon)."]}